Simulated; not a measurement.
{"series": "Ordered monolayers: R–PO(OH)₂ → RPO₃H* + H*; bare wurtzite ZnO(10-10); 1.99 molecules per nm²", "what_changes": "the tail", "about": "These values are gathered from the members' own records, and the series may have further members that aren't given here. A pair of members is compared in the methods that have both. The methods disagree on it if two put it in opposite orders, each by more than any stated margin, and it's otherwise too close to tell if one is within that margin. Signs are counted likewise. A percentage is null where the mean size is within the margin. Agreement between methods doesn't show that they're right.", "quantities": [{"quantity": "the energy of the equation, per molecule, in eV", "methods_and_checks": ["Plane-wave PAW DFT in VASP 6.6.1, at 0 K with no vibrations. rev-vdW-DF2 relaxed the structures, and r²SCAN+rVV10, optB88-vdW and BEEF-vdW are single points on those. These calculations missed our marks against measured monolayers, as their changes of work function are off by 69 to 87%, mostly too negative, and their energies are unchecked. A second, harder search of 55 random layers found a packing over 0.1 eV lower for 3 of them, by up to 0.3 eV (16%). It moved their changes of work function, which depend strongly on the packing, by about 0.14 eV (12%) on average, and by up to 1.6 eV."], "members": [{"member": "R = 1H,1H,2H,2H-perfluorohexyl", "rev-vdW-DF2": -3.67, "r²SCAN+rVV10": -4.14, "optB88-vdW": -4.13, "BEEF-vdW": -3.29}, {"member": "R = 1H,1H,2H,2H-perfluorodecyl", "rev-vdW-DF2": -3.81, "r²SCAN+rVV10": -4.26, "optB88-vdW": -4.38, "BEEF-vdW": -3.64}], "agreement": {"margin": 0.1, "all methods": {"on_each_member's_sign": {"agree": 2, "disagree": 0}, "on_each_pair's_order": {"agree": 1, "disagree": 0}}, "r²SCAN+rVV10 against rev-vdW-DF2": {"on_each_member's_sign": {"agree": 2, "disagree": 0}, "on_each_pair's_order": {"agree": 1, "disagree": 0}, "mean_difference": -0.46, "mean_absolute_difference_as_percent_of_the_mean_size": 12.3, "mean_absolute_difference_in_changes_between_members_as_percent_of_their_mean_size": 14.3}, "optB88-vdW against rev-vdW-DF2": {"on_each_member's_sign": {"agree": 2, "disagree": 0}, "on_each_pair's_order": {"agree": 1, "disagree": 0}, "mean_difference": -0.515, "mean_absolute_difference_as_percent_of_the_mean_size": 13.8, "mean_absolute_difference_in_changes_between_members_as_percent_of_their_mean_size": 78.6}, "BEEF-vdW against rev-vdW-DF2": {"on_each_member's_sign": {"agree": 2, "disagree": 0}, "on_each_pair's_order": {"agree": 1, "disagree": 0}, "mean_difference": 0.275, "mean_absolute_difference_as_percent_of_the_mean_size": 7.4, "mean_absolute_difference_in_changes_between_members_as_percent_of_their_mean_size": 150.0}}}, {"quantity": "the change of work function, in eV", "methods_and_checks": ["Plane-wave PAW DFT in VASP 6.6.1, at 0 K with no vibrations. rev-vdW-DF2 relaxed the structures, and r²SCAN+rVV10, optB88-vdW and BEEF-vdW are single points on those. These calculations missed our marks against measured monolayers, as their changes of work function are off by 69 to 87%, mostly too negative, and their energies are unchecked. A second, harder search of 55 random layers found a packing over 0.1 eV lower for 3 of them, by up to 0.3 eV (16%). It moved their changes of work function, which depend strongly on the packing, by about 0.14 eV (12%) on average, and by up to 1.6 eV."], "members": [{"member": "R = 1H,1H,2H,2H-perfluorohexyl", "rev-vdW-DF2": -0.18, "r²SCAN+rVV10": -0.12, "optB88-vdW": -0.18, "BEEF-vdW": -0.11}, {"member": "R = 1H,1H,2H,2H-perfluorodecyl", "rev-vdW-DF2": 0.47, "r²SCAN+rVV10": 0.53, "optB88-vdW": 0.47, "BEEF-vdW": 0.55}], "agreement": {"margin": 0.3, "all methods": {"on_each_member's_sign": {"agree": 1, "disagree": 0, "too_close_to_tell": 1}, "on_each_pair's_order": {"agree": 1, "disagree": 0}}, "r²SCAN+rVV10 against rev-vdW-DF2": {"on_each_member's_sign": {"agree": 1, "disagree": 0, "too_close_to_tell": 1}, "on_each_pair's_order": {"agree": 1, "disagree": 0}, "mean_difference": 0.06, "mean_absolute_difference_as_percent_of_the_mean_size": 18.5, "mean_absolute_difference_in_changes_between_members_as_percent_of_their_mean_size": 0.0}, "optB88-vdW against rev-vdW-DF2": {"on_each_member's_sign": {"agree": 1, "disagree": 0, "too_close_to_tell": 1}, "on_each_pair's_order": {"agree": 1, "disagree": 0}, "mean_difference": 0.0, "mean_absolute_difference_as_percent_of_the_mean_size": 0.0, "mean_absolute_difference_in_changes_between_members_as_percent_of_their_mean_size": 0.0}, "BEEF-vdW against rev-vdW-DF2": {"on_each_member's_sign": {"agree": 1, "disagree": 0, "too_close_to_tell": 1}, "on_each_pair's_order": {"agree": 1, "disagree": 0}, "mean_difference": 0.075, "mean_absolute_difference_as_percent_of_the_mean_size": 23.1, "mean_absolute_difference_in_changes_between_members_as_percent_of_their_mean_size": 1.5}}}]}